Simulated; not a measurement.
{"material": "P2₁/m Ir₄Si₅(001) on P4₂/mnm MgF₂(100)", "family": "metals on semiconductors and insulators", "design": {"substrate": "MgF2", "film": "Ir4Si5", "fit": 1}, "method": "One abrupt interface between two stoichiometric slabs in vacuum, at 0 K, with the film strained to the substrate. Indices are on the axes of each space group's standard setting. Each crystal was relaxed beforehand in r²SCAN+rVV10 in VASP. The learned potential PET-MAD ranked its faces and endings, and with D3 chose the arrangement, and but for magnetic metals and some other magnets set the film's thinning and inner displacements and each slab's far face, which DFT holds as they are. r²SCAN+rVV10 in our DFT code (PAW, 480 eV, dipole correction) relaxed up to 6 Å on each side of the interface, and the same atoms of each slab alone, for up to three pairs of endings. The values are those of the pair with the highest work of separation less the cost of its two cuts, which is the potential's less what the bare slabs gain in DFT. Band edges are those of the unstrained bulk crystals in HSE06, plus any spin–orbit shift from r²SCAN in VASP, lined up by the atoms' potentials in each slab's middle, and followed to the interface along any field there.", "check_against_measurements": {"summary": "The barriers were compared with published measurements on 249 pairs, whatever face was measured and with a pair's two barriers related by its measured gap, and were 0.45 eV off for electrons and 0.53 for holes (root mean square), with the largest misses on wide gaps. Their differences between two substrates under one metal beat predicting none, though for electrons only narrowly without the gaps of over 5 eV, but those between two metals on one substrate didn't: they were 0.44 eV off against 0.38, though 70% of those measured at 0.2 eV or more had the right sign. The works were compared with those of 62 pairs, mostly from liquid drops on ceramics or glass and then raised by 28% (the median by which the solid metals' calculated surface energies exceed their liquids' measured surface tensions), and were 0.76 J/m² too high on average, most of all on nitrides, SiC and diamond, and their differences were worse than predicting none (1.04 against 0.54 J/m²). The dipole is unchecked. Where two metals' barriers were calculated to differ by 0.65 eV or more, the measured difference was typically a third of that, so a ranking of metals is the calculation's, and may not hold in real contacts. The 25 electron barriers that were calculated at 0.6 eV or less, with 1.5 eV or more for holes, were 0.5 eV too low on average. About a fifth of the library was added after this comparison: most of its magnets, ordered alloys and semimetals, every crystal of over 24 atoms, and those with Pr, Nd or a noble gas. Eleven electron barriers with those metals, seven of them Cr's, were then 0.77 eV off, or 0.43 without Cr on BN, which was 2.2 eV too low. Three more were stopped unfinished.", "properties": {"electron barrier": {"bar": "missed, with an error in a change of substrate of 0.63 eV, against a bar of 0.40 and 1.31 for predicting no change", "least_change_taken_as_resolved": "0.65 eV"}, "hole barrier": {"bar": "missed, with an error in a change of substrate of 0.80 eV, against a bar of 0.40 and 1.71 for predicting no change", "least_change_taken_as_resolved": "0.8 eV"}}, "failed": {"a barrier's change between two metals on one substrate": "an error of 0.44 eV, against a bar of 0.40 and 0.38 for predicting no change", "work of separation": "an error in a change of 1.04 J/m², against a bar of 0.45 and 0.54 for predicting no change"}}, "known_limit": "Against measurements of liquid metals on crystals with a gap, this method's works of separation did worse than predicting no change. They are those of ideal, clean faces, and can be many times the measured ones, above all on diamond, SiC and nitrides.", "warnings": ["Nothing tests how far the two crystals would react in time, or whether this interface could be grown. Other faces, endings or oxygen contents can give very different values."], "substrate": {"formula": "MgF2", "space_group": "P4_2/mnm", "lattice_lengths_A": [4.586, 4.586, 3.027], "face": "(100)", "cells_in_the_ending": 1, "outer_planes_before_relaxing": "F, Mg at 0.9 Å, F at 1.8 Å, F at 2.3 Å", "on_the_relaxed_bare_face": "each element's outermost atom lies at a depth of 0.0 Å for F and 1.0 Å for Mg", "hse06_gap_eV": 9.63, "r2scan_rvv10_gap_without_spin_orbit_coupling_eV": 8.14, "spin_orbit_coupling_included": false, "bare_ionisation_energy_eV": 11.62, "bare_electron_affinity_eV": 1.98}, "film": {"formula": "Ir4Si5", "space_group": "P2_1/m", "lattice_lengths_A": [5.893, 3.611, 12.346], "face": "(001)", "cells_in_the_ending": 1, "outer_planes_before_relaxing": "Si, Si at 1.0 Å, Ir₂ at 1.6 Å, Si at 2.7 Å", "on_the_relaxed_bare_face": "each element's outermost atom lies at a depth of 0.0 Å for Si and 1.7 Å for Ir", "note": "The lattice lengths are the unstrained crystal's, and the bare levels the strained film's.", "bare_work_function_eV": 4.82}, "fit": "4 cells of Ir₄Si₅(001) on 6 of MgF₂(100), with [100] along [001], in 83.3 Å² and 216 atoms; the film is strained by +2.7% and −4.8% in the plane and +0.9% along its normal", "values": {"electron_barrier_eV": 2.39, "hole_barrier_eV": 7.24, "work_of_separation_J_per_m2": 0.59, "shortest_distance_across_A": 1.73, "interface_dipole_eV": 0.44}, "standard_errors": {}, "definitions": {"electron_barrier_eV": "The substrate's conduction edge less the Fermi level.", "hole_barrier_eV": "The Fermi level less the substrate's valence edge.", "work_of_separation_J_per_m2": "The energy to part the interface into two relaxed slabs, with the film still strained.", "shortest_distance_across_A": "The shortest distance between an atom of the substrate and one of the film.", "interface_dipole_eV": "How far joining raises the film's levels against the substrate's, from where a common vacuum level puts them."}, "search": ["the learned potential PET-MAD, with D3's dispersion, relaxed 40 placings of 3 pairs of endings, and has a work of separation of 0.61 J/m² for this one", "MgF₂ ends, before relaxing and in one cell of its face, in F, Mg at 0.9 Å, F at 1.8 Å, F at 2.3 Å", "Ir₄Si₅ ends, before relaxing and in one cell of its face, in Si, Si at 1.0 Å, Ir₂ at 1.6 Å, Si at 2.7 Å"], "other_endings": ["in the same DFT with Ir₄Si₅ ending in Si, Ir at 0.3 Å, Ir at 1.5 Å, Si at 1.9 Å, which ranks 0.28 J/m² behind: electron barrier 2.65 eV, hole barrier 6.98 eV, dipole +0.06 eV and work of separation 0.35 J/m², with a bare work function of 4.69 eV for Ir₄Si₅ and Si–F nearest across (its joined cell's furthest atom, of F, moved 0.49 Å)", "in the same DFT with Ir₄Si₅ ending in Ir, Si at 0.3 Å, Si at 1.1 Å, Si at 2.1 Å, which ranks 0.40 J/m² behind: electron barrier 2.96 eV, hole barrier 6.67 eV, dipole −0.04 eV and work of separation 0.34 J/m², with a bare work function of 4.90 eV for Ir₄Si₅ and Ir–F nearest across (its joined cell's furthest atom, of Si, moved 0.29 Å)"], "bonding": "shortest distance across 1.73 Å (Si–F, the film's atom first); contacts within 1.17 times their covalent radii and 0.7 Å of both atoms' shortest: Si–F 3.6 per nm² at 1.73–1.94 Å, Si–Mg 2.4 per nm² at 2.64–2.80 Å", "structure": {"cell_A": [[6.053, 0.0, 0.0], [0.0, 13.759, 0.0], [0.0, 0.0, 44.8]], "symbols": "F Mg F F Mg F F Mg F F Mg F F Mg F F Mg F F Mg F F Mg F F Mg F F Mg F F Mg F F Mg F F Mg F F Mg F F Mg F F Mg F F Mg F F Mg F F Mg F F Mg F F Mg F F Mg F F Mg F F Mg F F Mg F F Mg F F Mg F F Mg F F Mg F F Mg F F Mg F F Mg F F Mg F F Mg F F Mg F F Mg F F Mg F F Mg F F Mg F F Mg F F Mg F F Mg F F Mg F F Mg F F Mg F F Mg F F Mg F F Mg F Si Ir Ir Si Si Si Ir Ir Si Si Ir Ir Si Si Ir Ir Si Si Si Ir Ir Si Si Si Ir Ir Si Si Ir Ir Si Si Ir Ir Si Si Si Ir Ir Si Si Si Ir Ir Si Si Ir Ir Si Si Ir Ir Si Si Si Ir Ir Si Si Si Ir Ir Si Si Ir Ir Si Si Ir Ir Si Si", "substrate_atoms": 144, "positions_from_the_learned_potential_A": [[6.05, 1.64, 6.96], [1.51, 2.24, 7.95], [6.05, 3.31, 8.79], [1.51, 0.95, 9.41], [6.05, 0.0, 10.28], [1.51, 3.66, 11.17], [0.0, 1.37, 11.69], [1.51, 2.29, 12.59], [0.0, 3.2, 13.5], [1.51, 0.9, 13.98], [0.0, 0.0, 14.89], [1.51, 3.68, 15.79], [0.0, 1.39, 16.27], [1.51, 2.29, 17.18], [0.0, 3.2, 18.08], [1.51, 0.9, 18.57], [0.0, 0.0, 19.47], [1.52, 3.69, 20.41], [0.01, 1.35, 21.01], [1.54, 2.35, 21.81], [0.06, 3.26, 22.81], [1.56, 1.07, 23.33], [0.07, 13.74, 23.93], [1.61, 4.18, 25.3], [6.05, 6.22, 6.96], [1.51, 6.82, 7.95], [6.05, 7.89, 8.79], [1.51, 5.54, 9.41], [6.05, 4.59, 10.28], [1.51, 8.25, 11.17], [0.0, 5.96, 11.69], [1.51, 6.88, 12.59], [0.0, 7.78, 13.5], [1.51, 5.49, 13.98], [0.0, 4.59, 14.89], [1.51, 8.27, 15.79], [0.0, 5.97, 16.27], [1.51, 6.88, 17.18], [0.0, 7.78, 18.08], [1.51, 5.49, 18.57], [0.0, 4.59, 19.47], [1.51, 8.24, 20.32], [6.04, 5.94, 20.89], [1.51, 6.86, 21.67], [0.08, 7.82, 22.6], [1.57, 5.64, 23.27], [0.03, 4.78, 24.15], [1.59, 8.11, 25.2], [6.05, 10.81, 6.96], [1.51, 11.41, 7.95], [6.05, 12.48, 8.79], [1.51, 10.13, 9.41], [6.05, 9.18, 10.28], [1.51, 12.83, 11.17], [0.0, 10.55, 11.69], [1.51, 11.47, 12.59], [0.0, 12.37, 13.5], [1.51, 10.08, 13.98], [0.0, 9.17, 14.89], [1.51, 12.85, 15.79], [0.0, 10.56, 16.27], [1.51, 11.47, 17.18], [0.0, 12.37, 18.08], [1.51, 10.08, 18.57], [0.0, 9.17, 19.47], [1.52, 12.85, 20.43], [0.01, 10.5, 20.93], [1.51, 11.4, 21.82], [6.02, 12.37, 22.63], [1.49, 10.1, 23.44], [5.94, 9.03, 24.12], [1.45, 12.9, 24.9], [3.03, 1.64, 6.96], [4.54, 2.24, 7.95], [3.03, 3.31, 8.79], [4.54, 0.95, 9.41], [3.03, 0.0, 10.28], [4.54, 3.66, 11.17], [3.03, 1.37, 11.69], [4.54, 2.29, 12.59], [3.03, 3.2, 13.5], [4.54, 0.9, 13.98], [3.03, 0.0, 14.89], [4.54, 3.68, 15.79], [3.03, 1.39, 16.27], [4.54, 2.29, 17.18], [3.03, 3.2, 18.08], [4.54, 0.9, 18.57], [3.03, 0.0, 19.47], [4.55, 3.67, 20.42], [3.05, 1.38, 20.98], [4.55, 2.36, 21.85], [3.02, 3.25, 22.81], [4.52, 0.98, 23.4], [2.98, 13.67, 24.09], [4.66, 3.2, 24.95], [3.03, 6.22, 6.96], [4.54, 6.82, 7.95], [3.03, 7.89, 8.79], [4.54, 5.54, 9.41], [3.03, 4.59, 10.28], [4.54, 8.25, 11.17], [3.03, 5.96, 11.69], [4.54, 6.88, 12.59], [3.03, 7.78, 13.5], [4.54, 5.49, 13.98], [3.03, 4.59, 14.89], [4.54, 8.27, 15.79], [3.03, 5.97, 16.27], [4.54, 6.88, 17.18], [3.03, 7.78, 18.08], [4.54, 5.49, 18.57], [3.03, 4.59, 19.47], [4.54, 8.28, 20.38], [3.04, 5.94, 20.89], [4.53, 6.93, 21.78], [2.93, 7.87, 22.52], [4.57, 5.42, 23.08], [3.11, 4.74, 24.14], [4.43, 7.79, 24.45], [3.03, 10.81, 6.96], [4.54, 11.41, 7.95], [3.03, 12.48, 8.79], [4.54, 10.13, 9.41], [3.03, 9.18, 10.28], [4.54, 12.83, 11.17], [3.03, 10.55, 11.69], [4.54, 11.47, 12.59], [3.03, 12.37, 13.5], [4.54, 10.08, 13.98], [3.03, 9.17, 14.89], [4.54, 12.85, 15.79], [3.03, 10.56, 16.27], [4.54, 11.47, 17.18], [3.03, 12.37, 18.08], [4.54, 10.08, 18.57], [3.03, 9.17, 19.47], [4.54, 12.84, 20.4], [2.99, 10.51, 20.92], [4.53, 11.41, 21.74], [3.04, 12.37, 22.69], [4.49, 10.09, 23.2], [3.04, 9.03, 24.09], [4.64, 12.8, 24.97], [0.04, 13.01, 37.84], [4.58, 11.29, 37.41], [1.96, 13.01, 36.33], [0.35, 11.29, 35.98], [3.71, 11.29, 35.26], [0.95, 13.01, 34.22], [5.6, 11.29, 33.64], [3.2, 13.01, 33.58], [1.85, 11.29, 32.48], [4.8, 13.0, 31.75], [0.1, 11.26, 30.85], [2.53, 13.02, 30.84], [3.87, 11.26, 29.91], [0.79, 13.01, 29.16], [5.54, 11.23, 28.13], [3.05, 13.05, 28.13], [1.77, 11.24, 27.48], [4.85, 12.91, 26.74], [0.04, 2.69, 37.84], [4.58, 0.97, 37.41], [1.96, 2.69, 36.33], [0.35, 0.97, 35.98], [3.71, 0.97, 35.26], [0.95, 2.69, 34.22], [5.6, 0.97, 33.64], [3.2, 2.69, 33.58], [1.85, 0.97, 32.48], [4.8, 2.71, 31.75], [0.1, 0.98, 30.79], [2.53, 2.69, 30.84], [3.91, 0.98, 29.88], [0.82, 2.75, 29.15], [5.5, 1.02, 27.94], [3.06, 2.72, 28.1], [1.71, 1.0, 27.37], [4.8, 2.84, 26.63], [0.04, 6.13, 37.84], [4.58, 4.41, 37.41], [1.96, 6.13, 36.33], [0.35, 4.41, 35.98], [3.71, 4.41, 35.26], [0.95, 6.13, 34.22], [5.6, 4.41, 33.64], [3.2, 6.13, 33.58], [1.85, 4.41, 32.48], [4.78, 6.14, 31.75], [0.1, 4.44, 30.85], [2.54, 6.16, 30.8], [3.89, 4.44, 29.89], [0.9, 6.16, 29.09], [5.53, 4.47, 28.09], [3.09, 6.19, 27.93], [1.72, 4.43, 27.29], [4.87, 6.06, 26.32], [0.04, 9.57, 37.84], [4.58, 7.85, 37.41], [1.96, 9.57, 36.33], [0.35, 7.85, 35.98], [3.71, 7.85, 35.26], [0.95, 9.57, 34.22], [5.6, 7.85, 33.64], [3.2, 9.57, 33.58], [1.85, 7.85, 32.48], [4.79, 9.54, 31.75], [0.1, 7.83, 30.82], [2.53, 9.51, 30.8], [3.93, 7.83, 29.82], [0.84, 9.44, 29.09], [5.54, 7.74, 27.97], [3.1, 9.44, 28.01], [1.68, 7.84, 27.08], [4.92, 9.6, 26.48]], "relaxed_positions_A": [[6.05, 1.64, 6.96], [1.51, 2.24, 7.95], [6.05, 3.31, 8.79], [1.51, 0.95, 9.41], [6.05, 0.0, 10.28], [1.51, 3.66, 11.17], [0.0, 1.37, 11.69], [1.51, 2.29, 12.59], [0.0, 3.2, 13.5], [1.51, 0.9, 13.98], [0.0, 0.0, 14.89], [1.51, 3.68, 15.79], [0.0, 1.39, 16.27], [1.51, 2.29, 17.18], [0.0, 3.2, 18.08], [1.51, 0.9, 18.57], [0.0, 0.0, 19.47], [1.52, 3.67, 20.39], [0.01, 1.36, 20.99], [1.54, 2.35, 21.83], [0.07, 3.25, 22.78], [1.57, 1.05, 23.34], [0.06, 13.74, 23.98], [1.59, 4.11, 25.22], [6.05, 6.22, 6.96], [1.51, 6.82, 7.95], [6.05, 7.89, 8.79], [1.51, 5.54, 9.41], [6.05, 4.59, 10.28], [1.51, 8.25, 11.17], [0.0, 5.96, 11.69], [1.51, 6.88, 12.59], [0.0, 7.78, 13.5], [1.51, 5.49, 13.98], [0.0, 4.59, 14.89], [1.51, 8.27, 15.79], [0.0, 5.97, 16.27], [1.51, 6.88, 17.18], [0.0, 7.78, 18.08], [1.51, 5.49, 18.57], [0.0, 4.59, 19.47], [1.51, 8.21, 20.25], [6.02, 5.95, 20.87], [1.51, 6.86, 21.66], [0.12, 7.88, 22.51], [1.57, 5.63, 23.24], [0.02, 4.76, 24.15], [1.59, 8.11, 25.12], [6.05, 10.81, 6.96], [1.51, 11.41, 7.95], [6.05, 12.48, 8.79], [1.51, 10.13, 9.41], [6.05, 9.18, 10.28], [1.51, 12.83, 11.17], [0.0, 10.55, 11.69], [1.51, 11.47, 12.59], [0.0, 12.37, 13.5], [1.51, 10.08, 13.98], [0.0, 9.17, 14.89], [1.51, 12.85, 15.79], [0.0, 10.56, 16.27], [1.51, 11.47, 17.18], [0.0, 12.37, 18.08], [1.51, 10.08, 18.57], [0.0, 9.17, 19.47], [1.52, 12.85, 20.4], [0.03, 10.52, 20.9], [1.51, 11.41, 21.84], [6.03, 12.41, 22.61], [1.5, 10.12, 23.41], [5.97, 9.01, 24.1], [1.47, 12.84, 24.85], [3.03, 1.64, 6.96], [4.54, 2.24, 7.95], [3.03, 3.31, 8.79], [4.54, 0.95, 9.41], [3.03, 0.0, 10.28], [4.54, 3.66, 11.17], [3.03, 1.37, 11.69], [4.54, 2.29, 12.59], [3.03, 3.2, 13.5], [4.54, 0.9, 13.98], [3.03, 0.0, 14.89], [4.54, 3.68, 15.79], [3.03, 1.39, 16.27], [4.54, 2.29, 17.18], [3.03, 3.2, 18.08], [4.54, 0.9, 18.57], [3.03, 0.0, 19.47], [4.54, 3.65, 20.39], [3.05, 1.38, 20.96], [4.56, 2.36, 21.88], [3.03, 3.25, 22.81], [4.52, 0.96, 23.37], [3.0, 13.65, 24.11], [4.7, 3.2, 24.97], [3.03, 6.22, 6.96], [4.54, 6.82, 7.95], [3.03, 7.89, 8.79], [4.54, 5.54, 9.41], [3.03, 4.59, 10.28], [4.54, 8.25, 11.17], [3.03, 5.96, 11.69], [4.54, 6.88, 12.59], [3.03, 7.78, 13.5], [4.54, 5.49, 13.98], [3.03, 4.59, 14.89], [4.54, 8.27, 15.79], [3.03, 5.97, 16.27], [4.54, 6.88, 17.18], [3.03, 7.78, 18.08], [4.54, 5.49, 18.57], [3.03, 4.59, 19.47], [4.54, 8.27, 20.36], [3.06, 5.95, 20.87], [4.53, 6.97, 21.85], [2.88, 7.94, 22.45], [4.57, 5.38, 23.03], [3.11, 4.75, 24.16], [4.45, 7.73, 24.24], [3.03, 10.81, 6.96], [4.54, 11.41, 7.95], [3.03, 12.48, 8.79], [4.54, 10.13, 9.41], [3.03, 9.18, 10.28], [4.54, 12.83, 11.17], [3.03, 10.55, 11.69], [4.54, 11.47, 12.59], [3.03, 12.37, 13.5], [4.54, 10.08, 13.98], [3.03, 9.17, 14.89], [4.54, 12.85, 15.79], [3.03, 10.56, 16.27], [4.54, 11.47, 17.18], [3.03, 12.37, 18.08], [4.54, 10.08, 18.57], [3.03, 9.17, 19.47], [4.54, 12.83, 20.36], [2.99, 10.54, 20.88], [4.54, 11.42, 21.73], [3.05, 12.39, 22.66], [4.51, 10.1, 23.15], [3.07, 9.05, 24.08], [4.64, 12.81, 25.0], [-0.0, 12.99, 37.86], [4.53, 11.27, 37.43], [1.92, 12.99, 36.35], [0.31, 11.27, 36.0], [3.67, 11.27, 35.28], [0.91, 12.99, 34.24], [5.56, 11.27, 33.66], [3.16, 12.99, 33.6], [1.8, 11.27, 32.5], [4.78, 12.98, 31.76], [0.06, 11.23, 30.86], [2.51, 13.0, 30.84], [3.85, 11.22, 29.92], [0.75, 12.96, 29.17], [5.52, 11.14, 28.11], [2.99, 12.99, 28.12], [1.73, 11.2, 27.43], [4.84, 12.87, 26.79], [-0.0, 2.68, 37.86], [4.53, 0.96, 37.43], [1.92, 2.67, 36.35], [0.31, 0.95, 36.0], [3.67, 0.95, 35.28], [0.91, 2.67, 34.24], [5.56, 0.95, 33.66], [3.16, 2.67, 33.6], [1.8, 0.95, 32.5], [4.78, 2.7, 31.76], [0.07, 0.96, 30.78], [2.52, 2.67, 30.83], [3.89, 0.96, 29.87], [0.79, 2.75, 29.16], [5.51, 1.0, 27.91], [3.01, 2.73, 28.09], [1.72, 0.98, 27.4], [4.8, 2.84, 26.66], [-0.0, 6.12, 37.86], [4.53, 4.39, 37.43], [1.92, 6.11, 36.35], [0.31, 4.39, 36.0], [3.67, 4.39, 35.28], [0.91, 6.11, 34.24], [5.56, 4.39, 33.66], [3.16, 6.11, 33.6], [1.8, 4.39, 32.5], [4.75, 6.13, 31.78], [0.08, 4.46, 30.86], [2.53, 6.18, 30.79], [3.87, 4.43, 29.91], [0.89, 6.17, 29.07], [5.53, 4.5, 28.09], [3.04, 6.18, 27.92], [1.69, 4.42, 27.27], [4.84, 6.04, 26.31], [-0.0, 9.55, 37.86], [4.53, 7.83, 37.43], [1.92, 9.55, 36.35], [0.31, 7.83, 36.0], [3.67, 7.83, 35.28], [0.91, 9.55, 34.24], [5.56, 7.83, 33.66], [3.16, 9.55, 33.6], [1.8, 7.83, 32.5], [4.77, 9.51, 31.77], [0.08, 7.79, 30.81], [2.52, 9.46, 30.81], [3.93, 7.81, 29.81], [0.85, 9.41, 29.09], [5.51, 7.74, 27.93], [3.05, 9.41, 28.0], [1.65, 7.82, 27.04], [4.87, 9.57, 26.43]], "largest_force_eV_per_A": 0.03}, "run_times": ["structure search with the learned potential PET-MAD and D3 (216 atoms): 460 s on 16 vCPUs (AMD EPYC).", "r²SCAN+rVV10 potentials and edges of a bulk crystal in our DFT code (6 atoms): 3 s on 16 vCPUs (AMD EPYC).", "HSE06 band edges of a bulk crystal in our DFT code (6 atoms): 5 s on 16 vCPUs (Intel Xeon).", "r²SCAN+rVV10 relaxation of a slab in our DFT code, 7 runs (72 to 216 atoms): 88 to 2,488 s each on 16 vCPUs (AMD EPYC, Intel Xeon).", "r²SCAN+rVV10 single point of a slab in our DFT code, 7 runs (72 to 216 atoms): 40 to 407 s each on 16 vCPUs (AMD EPYC)."]}